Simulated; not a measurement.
{"formula": "K3TcO5", "space_group": "P3_121", "property": "effective masses", "method": {"name": "r²SCAN without spin–orbit coupling or phonons, as the bare bands' conductivity masses, averaged over each edge's carriers at 300 K", "program": "The DFT code and BoltzTraP2 26.3.1"}, "notes": ["A carrier's mass is the harmonic mean over directions.", "The distance to the next band is the least at one k-point, among the states within 0.1 eV of the edge.", "A density-of-states mass gives the effective density of states at 300 K, and can lie under the conductivity mass where a band isn't parabolic.", "Values are capped at 50 mₑ. A heavier mass is only rough, and the interpolation's noise can make it far too light.", "The remaining notes are on the crystal's structure and ground state.", "The gap in r²SCAN is typically 20 to 30% too narrow, by our tests."], "caution": "Some of these results are doubtful; see the notes after them.", "values": {"electron_mass_mₑ": 4.6, "electron_masses_by_direction_mₑ": {"in the ab plane": 3.1, "along c": "over 50"}, "electron_density_of_states_mass_mₑ": 8.5, "effective_density_of_conduction_states_at_300_K_per_cm3": 6.2e+20, "conduction_bottom_at": "M", "distance_to_the_next_conduction_band_eV": 0.03, "hole_mass_mₑ": 29, "hole_masses_by_direction_mₑ": {"in the ab plane": 32, "along c": 25}, "hole_density_of_states_mass_mₑ": 21, "effective_density_of_valence_states_at_300_K_per_cm3": 2.4e+21, "valence_top_at": "A", "distance_to_the_next_valence_band_eV": 0.0}, "structure": {"cell": {"a": 6.067, "c": 14.487}, "sites": [["K", "3a", 0.2798, 0, "1/3"], ["K", "6c", 0.0779, 0.3707, 0.917], ["Tc", "3b", 0.3827, 0, "5/6"], ["O", "3b", 0.6768, 0, "5/6"], ["O", "6c", 0.1591, 0.8466, 0.9243], ["O", "6c", 0.2281, 0.7012, 0.767]], "relaxed_in": "r²SCAN", "starting_structure": "a guess, made by putting other elements into another crystal's structure, and relaxing or resizing it with learned potentials"}, "ground_state": {"method": "r²SCAN", "program": "dft", "energy_above_hull_meV_per_atom": 0, "magnetic_order": "none"}, "notes_on_the_results": {"notes": ["Electrons, whose edge lies at M: 3.11 mₑ in the ab plane and over 300 along c, with a harmonic mean of 4.64. Their density-of-states mass, with all bands and valleys, is 8.47 mₑ. At the edge's own wavevector, the next band lies 0.20 eV higher. Among the states within 0.1 eV of the edge, that vertical distance falls to about 0.03 eV."], "on_the_method": {"known_error": "We have no test on bands as narrow as its electrons' and holes', whose masses depend strongly on the functional, and whose real carriers often hop as small polarons."}}, "run_times": {"this_property": ["r²SCAN single point with band energies, 5 runs (27 atoms, 36 k-points): from 13 s (bands at 19 k-points) to 2.1 min (bands at 320 k-points) on 16 vCPUs (Intel Xeon), summing to 5.7 min.", "r²SCAN single point with band energies (27 atoms, 36 k-points, bands at 2 k-points): 28 s on 4 vCPUs (Intel Xeon).", "BoltzTraP2, band interpolation and Boltzmann transport (27 atoms, 15 bands, 216 irreducible k-points): 4 s on 4 vCPUs (AMD EPYC).", "Together these used 93 vCPU-minutes."]}}